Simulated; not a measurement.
{"property": "how strain changes a point defect's energies", "host": "germanium", "formula": "Ge", "defect": "W on a site of Ge", "symbol": "W_Ge", "method": "Plane-wave PAW DFT, in a supercell of 256 sites with one k-point away from Γ, Gaussian smearing of 0.01 eV and no symmetry, at 0 K and without vibrations, dispersion or spin–orbit coupling. Each charge starts from its own lowest site, structure and spin, which a search of many sites, rebonded shapes and random moves had found in r²SCAN and HSE06, without strain. Other low shapes or spins were tried again here, and any that came lower was taken. HSE06 relaxed the atoms to 0.005 eV/Å without strain, and to 0.01 at each strain of the series. DD-r²SCAN and r²SCAN each moved the atoms again, without strain. Each method has its own lattice and elastic constants, and its cutoff's middle is 390 eV in HSE06, 450 eV in DD-r²SCAN and 450 eV in r²SCAN. DD-r²SCAN is a dielectric-dependent global hybrid on r²SCAN, whose 5.8% of exact exchange is the inverse of r²SCAN's optical permittivity. Each relaxed cell was searched for lower electronic states, with an open shell's net spin held. A strained one starts from the unstrained structure and magnetic order, so another form may come lower under strain. Dipoles come from the stress less the perfect supercell's, averaged over the defect's own symmetry. Charged formation energies have Kumagai and Oba's correction, with r²SCAN's static permittivity and its slope in the strain. Their dipoles take the band edge's own slope, in place of the program's estimated offset.", "known_error": "Against measurements, and as a share of their mean size, HSE06 missed the volumes of 12 dopants in Si, Ge, GaAs and diamond by 20% on average, the pressure shifts of 16 levels in Si, Ge, GaAs and InP by 19%, and the traceless dipoles of 6 defects in Si and diamond by 26%, with every clear sign right. Most of those levels' shifts are largely the band's own. No other host was checked, and so no oxide or nitride.", "definitions": "Strain and stress are positive in tension. The conventional cell's a lies along x and its b in the plane of x and y, and tensors are listed as xx, yy, zz, yz, xz and xy. The elastic dipole is minus the formation energy's slope in the strain, with the atoms' chemical potentials fixed. The relaxation volume is that energy's slope in the pressure, where 1 Å³ is 6.24 meV/GPa. It's the crystal's change of volume at a fixed number of sites. An atom's listed neighbours are only its nearest, and may leave out bonds that are over about a tenth longer. A charged defect's values depend on where its electrons go, and have the Fermi level tied to the valence band's top unless they name the conduction band. Where a strain splits either edge, dipoles and slopes take its mean, while the series takes the highest valence state and the lowest conduction one. Germanium's gap and conduction edge are taken at L, as in the real crystal, though a method can put Γ lower. Under biaxial strain the crystal is a film on the named plane with a free face, and under uniaxial stress a bar along the named direction with free sides, both by linear elasticity. Slopes are for the printed orientation under each equivalent plane or direction. The series takes at each sign the one that lowers the energy most, as if the defect could turn. Each charge is oriented and turned by itself, so the difference of two charges' printed slopes needn't be a level's.", "notes": ["In this host relaxation volumes, and the slopes that follow from them, depend on the supercell's size. In r²SCAN a larger supercell changed 9 of 13 tested states' relaxation volumes in this host by 12 to 36%.", "At the charge -1: Another spin lay close in the search, so the spin is uncertain."], "host_crystal": {"space_group": "Fd-3m", "a_b_c_Å": {"HSE06": [5.686, 5.686, 5.686], "DD-r²SCAN": [5.667, 5.667, 5.667], "r²SCAN": [5.676, 5.676, 5.676]}, "volume_per_atom_Å3": {"HSE06": 22.98, "DD-r²SCAN": 22.75, "r²SCAN": 22.86}, "bulk_modulus_GPa": {"HSE06": 72, "DD-r²SCAN": 74, "r²SCAN": 72}, "elastic_constants_in_HSE06_GPa": {"C11": 128, "C12": 44, "C44": 68}, "band_gap_eV": {"HSE06": 0.74, "DD-r²SCAN": 0.67, "r²SCAN": 0.43}, "gap_under_pressure_meV_per_GPa": {"HSE06": 50.6, "DD-r²SCAN": 48.3, "r²SCAN": 46.5}, "dipole_to_add_per_unit_charge_for_the_conduction_band_in_HSE06_eV": [3.7, 3.7, 3.7, 0.0, 0.0, 0.0]}, "states": [{"charge": 0, "net_spin_μB": 2, "structure_in_HSE06": {"point_group_within_0.04_Å": "-43m", "in_words": "One W has 4 Ge at 2.49 Å, and lies on a site of Ge, which in the perfect crystal has 4 neighbours at a mean 2.46 Å. The largest moments, in μB, are 1.69 on W.", "nearest_atoms_Å": ["W 0.00 0.00 0.00", "Ge 1.44 -1.44 -1.44", "Ge -1.44 1.44 -1.44", "Ge -1.44 -1.44 1.44", "Ge 1.44 1.44 1.44"]}, "Bader_charges_and_volumes_in_HSE06": "W +0.53 e and 24.4 Å³", "elastic_dipole_eV": {"HSE06": [2.2, 2.2, 2.2, 0.0, 0.0, 0.0], "DD-r²SCAN": [2.3, 2.3, 2.3, 0.0, 0.0, 0.0], "r²SCAN": [2.2, 2.2, 2.2, 0.0, 0.0, 0.0]}, "relaxation_volume_Å3": {"HSE06": 4.8, "DD-r²SCAN": 5.0, "r²SCAN": 4.9}, "slopes_of_the_formation_energy": {"meV_per_%_of_biaxial_strain": {"(0 0 1), (0 1 0), (1 0 0)": {"HSE06": -28, "DD-r²SCAN": -30, "r²SCAN": -29}}, "meV_per_%_of_strain_under_uniaxial_stress": {"[1 1 0], [1 -1 0], [1 0 -1], [0 1 1], [1 0 1], [0 1 -1]": {"HSE06": -14, "DD-r²SCAN": -15, "r²SCAN": -14}}}}, {"charge": -1, "net_spin_μB": 1, "structure_in_HSE06": {"point_group_within_0.04_Å": "-42m", "in_words": "One W has 4 Ge at 2.46 Å, and lies on a site of Ge, which in the perfect crystal has 4 neighbours at a mean 2.46 Å. The largest moments, in μB, are 0.84 on W.", "nearest_atoms_Å": ["W 0.00 0.00 0.00", "Ge 1.43 -1.40 1.43", "Ge -1.43 1.40 1.43", "Ge -1.43 -1.40 -1.43", "Ge 1.43 1.40 -1.43"]}, "Bader_charges_and_volumes_in_HSE06": "W +0.47 e and 24.1 Å³", "elastic_dipole_eV": {"HSE06": [1.5, 3.0, 1.5, 0.0, 0.0, 0.0], "DD-r²SCAN": [1.5, 3.2, 1.5, 0.0, 0.0, 0.0], "r²SCAN": [1.3, 3.1, 1.3, 0.0, 0.0, 0.0]}, "relaxation_volume_Å3": {"HSE06": 4.4, "DD-r²SCAN": 4.5, "r²SCAN": 4.2}, "relaxation_volume_with_the_Fermi_level_at_the_conduction_band_Å3": {"HSE06": -3.7, "DD-r²SCAN": -3.2, "r²SCAN": -3.2}, "slopes_of_the_formation_energy": {"meV_per_%_of_biaxial_strain": {"(0 0 1), (1 0 0)": {"HSE06": -34, "DD-r²SCAN": -37, "r²SCAN": -35}, "(0 1 0)": {"HSE06": -9, "DD-r²SCAN": -7, "r²SCAN": -5}}, "meV_per_%_of_strain_under_uniaxial_stress": {"[1 1 0], [1 -1 0], [0 1 1], [0 1 -1]": {"HSE06": -17, "DD-r²SCAN": -18, "r²SCAN": -17}, "[1 0 -1], [1 0 1]": {"HSE06": -4, "DD-r²SCAN": -4, "r²SCAN": -2}}}}], "levels": [{"transition": "(0/-1)", "notes": ["In r²SCAN it lies outside the gap."], "above_the_valence_band_eV": {"HSE06": 0.72, "DD-r²SCAN": 0.67, "r²SCAN": 0.53}, "growth_of_its_distance_from_the_valence_band_meV_per_GPa": {"HSE06": -3, "DD-r²SCAN": -3, "r²SCAN": -4}, "growth_of_its_distance_from_the_conduction_band_meV_per_GPa": {"HSE06": 53, "DD-r²SCAN": 52, "r²SCAN": 51}}], "agreement_of_the_methods": "Each of the defect's volumes and slopes has 3 methods. Of the 10 that aren't close to zero, they agree on every sign, and their range is a median 6% of the largest size.", "series_in_HSE06": {"hydrostatic_pressure": {"volume_change_%": [-1.5, 0.0, 1.5], "pressure_GPa": [1.13, 0.0, -1.04], "band_gap_eV": [0.796, 0.74, 0.686], "charge_0": {"change_in_formation_energy_meV": [34, 0, -32], "mean_distance_from_W_to_its_4_nearest_Ge_Å": [2.485, 2.493, 2.502]}, "charge_-1": {"change_in_formation_energy_meV": [30, 0, -29], "mean_distance_from_W_to_its_4_nearest_Ge_Å": [2.449, 2.457, 2.465]}, "(0/-1)_above_the_valence_band_eV": [0.715, 0.719, 0.722], "notes": ["At +1.5%, (0/-1) lies in the conduction band, so the charge -1 isn't stable in the gap there, though the supercell holds it."]}, "biaxial_strain_on_(0 0 1)_unless_another_is_named": {"strain_%": [-2.0, -1.0, 0.0, 1.0, 2.0], "stress_GPa": [-3.05, -1.47, 0.0, 1.36, 2.62], "volume_change_per_unit_strain": 1.3, "band_gap_eV": [0.715, 0.735, 0.74, 0.598, 0.45], "rise_of_the_valence_top_beyond_its_mean_slope_meV": [101, 48, 0, 91, 179], "what_spin–orbit_coupling_would_add_to_that_rise_meV": [1, 0, 0, -35, -54], "charge_0": {"change_in_formation_energy_meV": [41, 25, 0, -31, -67], "mean_distance_from_W_to_its_4_nearest_Ge_Å": [2.478, 2.485, 2.493, 2.501, 2.509]}, "charge_-1": {"plane": ["(0 1 0)", "(0 1 0)", null, "(0 0 1)", "(0 0 1)"], "change_in_formation_energy_meV": [-102, -44, 0, -133, -272], "mean_distance_from_W_to_its_4_nearest_Ge_Å": [2.444, 2.45, 2.457, 2.464, 2.471]}, "(0/-1)_above_the_valence_band_eV": [0.576, 0.651, 0.719, 0.617, 0.514], "notes": ["At +1% and +2%, (0/-1) lies in the conduction band, so the charge -1 isn't stable in the gap there, though the supercell holds it."]}, "uniaxial_stress_along_[1 1 0]_unless_another_is_named": {"strain_%": [-1.0, 0.0, 1.0], "stress_GPa": [-1.42, 0.0, 1.35], "volume_change_per_unit_strain": 0.64, "band_gap_eV": [0.639, 0.74, 0.616], "rise_of_the_valence_top_beyond_its_mean_slope_meV": [68, 0, 44], "what_spin–orbit_coupling_would_add_to_that_rise_meV": [-27, 0, -12], "charge_0": {"change_in_formation_energy_meV": [11, 0, -16], "mean_distance_from_W_to_its_4_nearest_Ge_Å": [2.489, 2.493, 2.497]}, "charge_-1": {"direction": ["[1 0 -1]", null, "[1 1 0]"], "change_in_formation_energy_meV": [-67, 0, -64], "mean_distance_from_W_to_its_4_nearest_Ge_Å": [2.453, 2.457, 2.46]}, "(0/-1)_above_the_valence_band_eV": [0.641, 0.719, 0.671], "notes": ["At -1% and +1%, (0/-1) lies in the conduction band, so the charge -1 isn't stable in the gap there, though the supercell holds it."]}}, "run_times": ["HSE06 relaxation and search for lower states of the perfect supercell, in the DFT code (256 atoms): 84 s on one H200.", "HSE06 relaxation and search for lower states, in the DFT code (256 atoms): 90 s on one H200.", "HSE06 relaxations and searches for lower states under strain of the perfect supercell, in the DFT code, 5 runs (256 atoms): 146 to 286 s each on one H200.", "HSE06 relaxations and searches for lower states under strain, in the DFT code, 2 runs (256 atoms): 732 to 1,864 s each on one H100.", "r²SCAN relaxation and search for lower states of the perfect supercell, in the DFT code (256 atoms): 252 s on 32 vCPUs (AMD EPYC).", "r²SCAN relaxation, in the DFT code, 2 runs (256 atoms): 214 to 610 s each on 32 vCPUs (AMD EPYC, Intel Xeon).", "HSE06 relaxation and search for lower states, in the DFT code (256 atoms): 266 s on one H100.", "DD-r²SCAN relaxation and search for lower states of the perfect supercell, in the DFT code (256 atoms): 108 s on one H200.", "DD-r²SCAN relaxation and search for lower states, in the DFT code, 2 runs (256 atoms): 111 to 200 s each on one H100.", "r²SCAN relaxation and search for lower states, in the DFT code, 2 runs (256 atoms): 942 to 1,475 s each on 32 vCPUs (Intel Xeon)."]}